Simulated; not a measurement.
{"formula": "La2Ir2Au", "space_group": "Immm", "property": "Bader charges", "method": {"name": "r²SCAN, with Bader's analysis of the density", "program": "our DFT code", "known_error": "In our tests on over 100 crystals, our DFT code's and VASP's mean charges of an element differed by 0.01 e in the median, and by about 0.3 e at most, in perchlorates, where our DFT code's match a calculation with all the electrons."}, "notes": ["A Bader charge is not an oxidation state: in a salt it's usually smaller, and in an alloy it also counts how the atoms share the space.", "Our own script averages the atoms' charges, and gives any maximum of the density on a bond between two like atoms of a non-metal or metalloid to those atoms.", "Electrons between the atoms, as in an electride, count as an atom's unless the density has a maximum there.", "The values leave out spin–orbit coupling."], "values": {"mean_charges_e": {"La": 1.49, "Ir": -1.11, "Au": -0.75}, "mean_basin_volumes_Å3": {"La": 20.8, "Ir": 23.8, "Au": 24.0}}, "structure": {"cell": {"a": 4.606, "b": 5.826, "c": 8.432}, "sites": [["La", "4i", 0, 0, 0.2931], ["Ir", "4g", 0, 0.2754, 0], ["Au", "2b", 0, 0.5, 0.5]], "relaxed_in": "r²SCAN", "starting_structure": "a guess, made by putting other elements into a known structure and scaling its cell"}, "ground_state": {"method": "r²SCAN", "program": "our DFT code", "energy_above_hull_meV_per_atom": 88, "magnetic_order": "none"}, "run_times": {"this_property": ["Our DFT code, r²SCAN single point with Bader charges (5 atoms, 864 k-points): 18 s on 4 vCPUs (AMD EPYC)."]}}